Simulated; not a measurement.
{"subject": "Diffusion of H as an interstitial along the coherent interface of C54 TiSi2(001) with O-terminated α-quartz SiO2(0001)", "series": ["Interstitials diffusing along the coherent interface of C54 TiSi2(001) with O-terminated α-quartz SiO2(0001), in which the moving element changes", "Diffusion of H as an interstitial along interfaces of TiSi2 (C54), in which the liner or cap changes"], "method": "Plane-wave PAW r²SCAN, at a cutoff of 540 eV, with no spin–orbit coupling, zero-point energy, tunnelling or entropy. The periodic cell has 108 sites and one defect, 8.2 Å from its images. Its size is fixed, as are the atoms at its second interface, 12.8 Å away through the TiSi2 and 11.5 Å on the other side. The perfect crystal's cell has 96 sites, and meshes that are about as dense. A learned potential proposed the defect's forms and the hops between them, some of several atoms at once, from 4.5 Å into the TiSi2, where heights are negative, to 1.0 Å beyond the interface. The guest wasn't tried on the sites of the SiO2 or inside that, where it may lie lower. An optimiser of ours then relaxed on r²SCAN's forces the forms that might be lowest, and the forms and saddles of the lowest routes, aiming at 0.03 eV/Å, on 6 k-points and with a Gaussian smearing of 0.25 eV. Those runs had no spin. Hops in which atoms pass from site to site in a ring round the cell, or that take an antisite about half its width from the rest of the defect, were left out. Each relaxed hop was traced from end to end, in steps that move no atom by more than about 0.7 Å, so a short one may have no points but its ends and its top. No frequencies were calculated. Each energy is a single point on 41 k-points, with a search for lower electronic states, extrapolated from a smearing of 0.15 eV. There the program solves a few k-points and interpolates to the rest, and the search's trials take a coarser mesh. The other methods are such single points on r²SCAN's deciding structures, on 41 k-points, scaled to their own volume of TiSi2: PBEsol (510 eV, lengths × 0.996) and RPBE (510 eV, lengths × 1.0114). Lengths, charges and moments are r²SCAN's. A route is a chain of hops that carries H on without end, at least partly along the named direction, and its migration barrier is its highest point over that defect's lowest form. Each migration barrier counts from the lowest state in its own cell, so where the interface binds the mover it can have a higher one than the crystal and still carry more.", "known_errors": "In random cases without a gap, a second search, twice as hard and on another potential, changed the easiest direction's value by 0.03 eV on average (2% of the mean value), and by over 0.1 eV in 4 of 32, and the other direction's by 0.02 eV on average (1% of the mean value), and by over 0.1 eV in 3 of 32. In tests, mostly of metals' grain boundaries, a new search in a cell of about twice the area changed the easiest direction's value by 0.15 eV on average (8% of the mean value), and by over 0.1 eV in 7 of 12, and the other direction's by 0.13 eV on average (6% of the mean value), and by over 0.1 eV in 3 of 11. One ordered boundary or interface at 0 K isn't a real one, which is more disordered and has many routes.", "lab_check": "This sort missed its lab check, of activation energies along wires' interfaces. Differences between liners or caps were off by 0.39 eV, or 128% of their measured size. Real liners and caps are often amorphous, and ours are crystals.", "clean_interface": {"method": "r²SCAN", "surface_cells_of_wire_and_partner": [1, 1], "angle_between_their_shortest_lattice_vectors_deg": 0.1, "wire_strain_percent": 0, "partner_principal_strains_percent": [-2.9, -3.4], "wire_thickness_A": 12.8, "partner_thickness_A": 11.4, "wire_atoms_in_a_full_layer": 9, "wire_atoms_added_at_the_interface": -6, "wires_outer_layers": [{"atoms": 3, "spacing_from_the_partners_first_layer_A": 0.36}, {"atoms": 9, "spacing_from_the_partners_first_layer_A": 2.23}], "pairs_across_the_interface": {"Si-O": {"shortest_A": 1.65, "within_2.12_A": {"pairs_per_nm2": 6.8, "mean_A": 1.7}}, "Si-Si": {"shortest_A": 2.88}, "Ti-O": {"shortest_A": 1.94, "within_2.71_A": {"pairs_per_nm2": 11.9, "mean_A": 2.22}}, "Ti-Si": {"shortest_A": 2.91, "within_3.25_A": {"pairs_per_nm2": 3.4, "mean_A": 3.07}}}, "work_of_parting_one_layer_within_the_wire_J_m2": 3.26, "found_by": "learned potentials' searches over translations and the number of the wire's formula units, with the lowest forms relaxed in r²SCAN. The orientation and termination were chosen, and the interface was kept sharp."}, "in_the_perfect_crystal": [{"defect": "H as an interstitial", "searched": {"PET-MAD": {"starts": 29, "forms": 3, "paths": 124}, "r²SCAN": {"forms": 1, "paths": 2, "further_tops_looked_at": 7}}, "forms": [{"form": "A", "H": {"neighbours_A": {"Si": [1.79, 1.83], "Ti": [1.82, 1.85]}, "next_atom_beyond_those_A": 2.47, "Voronoi_volume_A3": 8.0, "Bader_charge_e": -0.68}, "over_the_lowest_form_eV": {"r²SCAN": 0.0}}], "main_hops": [{"hop": 1, "between_forms": ["A", "A"], "atoms_that_move_A": [["H", 1.82]], "H_at_the_top": {"neighbours_A": {"Si": [1.63], "Ti": [1.76, 1.77]}, "next_atom_beyond_those_A": 2.23, "Voronoi_volume_A3": 8.4, "Bader_charge_e": -0.74}, "top_over_its_two_ends_eV": {"r²SCAN": [0.19, 0.19]}, "top_over_the_lowest_form_eV": {"r²SCAN": 0.19}}, {"hop": 2, "between_forms": ["A", "A"], "atoms_that_move_A": [["H", 2.91]], "H_at_the_top": {"neighbours_A": {"Si": [1.67, 1.67], "Ti": [1.79]}, "next_atom_beyond_those_A": 2.38, "Voronoi_volume_A3": 8.5, "Bader_charge_e": -0.87}, "top_over_its_two_ends_eV": {"r²SCAN": [0.39, 0.39]}, "top_over_the_lowest_form_eV": {"r²SCAN": 0.39}}], "lowest_route_in_any_direction": {"hops_in_a_repeat": 4, "repeat_A": 4.75, "highest_hop": 2, "migration_barrier_eV": {"r²SCAN": 0.39, "PBEsol": 0.44, "RPBE": 0.38}}}], "at_the_interface": [{"defect": "H as an interstitial", "searched": {"PET-MAD": {"starts": 220, "forms": 68, "paths": 607}, "r²SCAN": {"forms": 7, "paths": 5, "further_tops_looked_at": 10}}, "forms": [{"form": "A", "H": {"height_A": 0.22, "neighbours_A": {"Si": [1.51]}, "next_atom_beyond_those_A": 2.65, "Voronoi_volume_A3": 15.8}, "over_the_lowest_form_eV": {"r²SCAN": 0.0}}, {"form": "B", "H": {"height_A": 1.2, "neighbours_A": {"Si": [1.56], "Ti": [1.81]}, "next_atom_beyond_those_A": 2.14, "Voronoi_volume_A3": 11.0, "Bader_charge_e": -0.68}, "over_the_lowest_form_eV": {"r²SCAN": 0.01}}, {"form": "C", "H": {"height_A": -0.19, "neighbours_A": {"Si": [1.58], "Ti": [1.87]}, "next_atom_beyond_those_A": 2.24, "Voronoi_volume_A3": 13.4}, "over_the_lowest_form_eV": {"r²SCAN": 0.25}}, {"form": "D", "H": {"height_A": 0.79, "neighbours_A": {"Si": [1.48]}, "next_atom_beyond_those_A": 2.31, "Voronoi_volume_A3": 13.0}, "over_the_lowest_form_eV": {"r²SCAN": 0.27}}, {"form": "E", "H": {"height_A": -0.26, "neighbours_A": {"Si": [1.58], "Ti": [1.82]}, "next_atom_beyond_those_A": 2.19, "Voronoi_volume_A3": 11.0}, "over_the_lowest_form_eV": {"r²SCAN": 0.35}}, {"form": "F", "H": {"height_A": -0.23, "neighbours_A": {"Si": [1.55]}, "next_atom_beyond_those_A": 2.05, "Voronoi_volume_A3": 14.1, "Bader_charge_e": -0.67}, "over_the_lowest_form_eV": {"r²SCAN": 0.43}}], "main_hops": [{"hop": 1, "between_forms": ["F", "A"], "atoms_that_move_A": [["H", 1.37]], "H_at_the_top": {"height_A": -0.23, "neighbours_A": {"Si": [1.55]}, "next_atom_beyond_those_A": 2.05, "Voronoi_volume_A3": 14.1, "Bader_charge_e": -0.67}, "top": "Its higher end, as no barrier was found between the two.", "top_over_its_two_ends_eV": {"r²SCAN": [0.0, 0.43]}, "top_over_the_lowest_form_eV": {"r²SCAN": 0.43}}, {"hop": 2, "between_forms": ["E", "F"], "atoms_that_move_A": [["H", 2.5]], "H_at_the_top": {"height_A": -0.55, "neighbours_A": {"Si": [1.7, 1.89], "Ti": [1.78]}, "next_atom_beyond_those_A": 2.45, "Voronoi_volume_A3": 11.4, "Bader_charge_e": -0.65}, "top_over_its_two_ends_eV": {"r²SCAN": [0.19, 0.11]}, "top_over_the_lowest_form_eV": {"r²SCAN": 0.54}}, {"hop": 3, "between_forms": ["D", "C"], "atoms_that_move_A": [["H", 2.49]], "H_at_the_top": {"height_A": -0.35, "neighbours_A": {"Si": [1.73], "Ti": [1.81]}, "next_atom_beyond_those_A": 2.14, "Voronoi_volume_A3": 11.5, "Bader_charge_e": -0.57}, "top_over_its_two_ends_eV": {"r²SCAN": [0.46, 0.47]}, "top_over_the_lowest_form_eV": {"r²SCAN": 0.72}}, {"hop": 4, "between_forms": ["E", "D"], "atoms_that_move_A": [["H", 1.85]], "H_at_the_top": {"height_A": 0.15, "neighbours_A": {"Si": [1.58]}, "next_atom_beyond_those_A": 2.04, "Voronoi_volume_A3": 12.2, "Bader_charge_e": -0.63}, "top_over_its_two_ends_eV": {"r²SCAN": [0.41, 0.49]}, "top_over_the_lowest_form_eV": {"r²SCAN": 0.76}}], "lowest_route_along_[110]": {"hops_in_a_repeat": 5, "repeat_A": {"[110]": 7.16, "the normal to [110]": 4.13}, "highest_hop": 4, "migration_barrier_eV": {"r²SCAN": 0.76, "PBEsol": 0.61, "RPBE": 0.71}}, "lowest_route_along_the_normal_to_[110]": {"hops_in_a_repeat": 5, "repeat_A": {"[110]": 7.16, "the normal to [110]": 4.13}, "highest_hop": 4, "migration_barrier_eV": {"r²SCAN": 0.76, "PBEsol": 0.61, "RPBE": 0.71}}}], "result": {"in the perfect crystal": {"migration_barrier_eV": {"r²SCAN": 0.39, "PBEsol": 0.44, "RPBE": 0.38}}, "along [110]": {"migration_barrier_eV": {"r²SCAN": 0.76, "PBEsol": 0.61, "RPBE": 0.71}}, "along the normal to [110]": {"migration_barrier_eV": {"r²SCAN": 0.76, "PBEsol": 0.61, "RPBE": 0.71}}, "segregation_energy_eV_negative_if_bound": {"r²SCAN": -0.58, "PBEsol": -0.39, "RPBE": -0.52}, "easiest_top_over_the_lowest_state_in_the_perfect_crystal_eV": {"r²SCAN": 0.18, "PBEsol": 0.22, "RPBE": 0.19}, "easiest_direction_less_the_perfect_crystal_eV": {"r²SCAN": 0.37, "PBEsol": 0.17, "RPBE": 0.33}, "agreement": "The methods agree on the sign. In r²SCAN, PBEsol and RPBE the migration barrier is higher along the interface. They span 0.20 eV, or 54% of the largest.", "with_the_segregation_energy_counted": {"about": "That difference plus the segregation energy is the change in the activation energy of the flux that this defect carries, while it's dilute and in equilibrium with the perfect crystal. A strongly bound one soon fills its sites, and then gains less. Another defect may carry more.", "easiest_direction_less_the_perfect_crystal_eV": {"r²SCAN": -0.21, "PBEsol": -0.22, "RPBE": -0.19}, "agreement": "The methods agree on the sign. In r²SCAN, PBEsol and RPBE that flux has a lower activation energy along the interface. They span 0.03 eV, or 14% of the largest."}, "log10_rates": {"about": "The common logarithm of (kT/h) exp(−E/kT), per second, with that migration barrier as E. The prefactor is assumed, and entropies and correlation are left out, so it may be off by a few powers of ten. It's for a defect that is already there.", "at_100_C": {"easiest direction": {"r²SCAN": 2.6, "PBEsol": 4.7, "RPBE": 3.3, "spread": 2.1}, "perfect crystal": {"r²SCAN": 7.6, "PBEsol": 6.9, "RPBE": 7.8, "spread": 0.9}}, "at_400_C": {"easiest direction": {"r²SCAN": 7.5, "PBEsol": 8.6, "RPBE": 7.8, "spread": 1.1}, "perfect crystal": {"r²SCAN": 10.2, "PBEsol": 9.9, "RPBE": 10.3, "spread": 0.4}}}}, "structures": {"of": "H as an interstitial, at the interface, relaxed in r²SCAN", "cell_A": [[7.1153, 4.1324, 0.0], [-7.1577, 4.1324, 0.0], [-1.769, 0.4366, 24.2586]], "interface_at_z_A": 12.13, "symbols": "Ti Si Si Ti Si Si Ti Si Si Si Si Si O O O O O O Ti Si Si Ti Si Si Ti Si Si Ti Si Si Ti Si Si Ti Si Si Ti Si Si Ti Si Si Ti Si Si Ti Si Si Ti Si Si Ti Si Si Ti Si Si Ti Si Si Ti Si Si Si Ti Si O O O O O O Si Si Si O O O O O O Si Si Si O O O O O O Si Si Si O O O O O O Si Si Si O O O O O O H", "lowest_form_A": [[-0.74, 3.1, 24.09], [-5.93, 4.08, 0.25], [-3.81, 5.6, 0.04], [-3.14, 7.23, 24.09], [-1.17, 4.09, 0.25], [0.94, 5.61, 0.06], [-5.5, 3.09, 24.1], [3.59, 4.08, 0.24], [-1.42, 1.47, 0.06], [-2.28, 0.86, 21.63], [-4.68, 4.95, 21.62], [0.07, 4.98, 21.63], [-2.79, 7.75, 22.32], [-5.15, 3.6, 22.32], [-0.38, 3.61, 22.32], [-4.78, 6.1, 22.79], [-0.05, 6.12, 22.8], [-2.4, 2.0, 22.81], [-0.17, 0.68, 2.2], [-4.94, 3.38, 2.28], [2.2, 2.07, 2.24], [-2.57, 4.81, 2.2], [-0.19, 3.38, 2.28], [-0.2, 6.2, 2.25], [2.19, 4.81, 2.19], [4.57, 3.38, 2.28], [-2.56, 2.07, 2.25], [-4.94, 4.81, 4.39], [2.23, 6.18, 4.38], [-2.58, 3.41, 4.38], [-0.18, 4.81, 4.39], [-0.13, 2.06, 4.39], [2.17, 3.41, 4.36], [4.58, 4.8, 4.39], [-2.52, 6.18, 4.39], [-0.24, 7.55, 4.37], [1.0, 6.87, 6.5], [3.35, 5.46, 6.51], [-3.71, 4.14, 6.51], [-1.37, 2.72, 6.53], [0.99, 1.35, 6.52], [1.04, 4.12, 6.5], [3.4, 2.73, 6.51], [-1.4, 5.47, 6.53], [5.81, 4.12, 6.54], [-3.7, 2.72, 8.63], [3.45, 4.11, 8.64], [-1.35, 1.34, 8.69], [1.02, 2.75, 8.66], [-6.11, 4.14, 8.64], [-3.77, 5.49, 8.64], [-1.34, 6.84, 8.72], [-1.35, 4.12, 8.67], [1.0, 5.46, 8.59], [2.2, 4.74, 10.76], [4.57, 3.45, 10.75], [-2.58, 1.9, 10.83], [-0.09, 0.7, 10.91], [-5.04, 3.29, 10.64], [2.17, 1.97, 10.79], [-2.68, 4.73, 10.78], [-1.55, 3.07, 12.52], [-0.17, 3.57, 10.78], [-0.11, 6.05, 10.91], [-5.0, 4.43, 12.75], [3.22, 3.01, 12.57], [2.44, 4.47, 12.98], [-6.98, 4.69, 12.93], [-2.57, 4.4, 13.1], [-3.05, 6.82, 13.94], [-5.02, 2.85, 13.81], [-0.84, 2.68, 13.96], [-2.43, 5.42, 14.42], [2.44, 5.51, 14.29], [-0.07, 1.3, 14.35], [3.91, 5.48, 14.94], [-5.69, 5.59, 14.92], [-0.93, 5.56, 14.95], [-3.33, 4.78, 15.6], [1.47, 4.86, 15.43], [-0.86, 0.52, 15.51], [4.8, 4.93, 16.16], [-4.81, 5.02, 16.19], [0.04, 5.01, 16.13], [4.24, 3.56, 16.78], [-5.35, 3.64, 16.76], [-0.46, 3.6, 16.72], [-4.82, 6.08, 17.4], [0.02, 6.02, 17.39], [-2.27, 1.88, 17.36], [3.32, 3.07, 18.02], [0.91, 7.2, 18.02], [-1.36, 3.06, 17.97], [2.4, 4.24, 18.62], [-7.16, 4.2, 18.64], [-2.33, 4.2, 18.58], [-2.88, 6.65, 19.19], [-5.2, 2.57, 19.17], [-0.4, 2.56, 19.16], [-2.3, 5.27, 19.8], [2.46, 5.33, 19.82], [-7.06, 5.31, 19.82], [-3.15, 1.36, 20.35], [-5.54, 5.45, 20.34], [-0.8, 5.47, 20.34], [-3.17, 4.79, 21.06], [1.58, 4.86, 21.09], [-7.93, 4.88, 21.1], [-0.47, 6.31, 12.35]], "top_of_the_easiest_route_A": [[-0.74, 3.1, 24.09], [-5.93, 4.08, 0.25], [-3.81, 5.6, 0.04], [-3.14, 7.23, 24.09], [-1.17, 4.09, 0.25], [0.94, 5.61, 0.06], [-5.5, 3.09, 24.1], [3.59, 4.08, 0.24], [-1.42, 1.47, 0.06], [-2.28, 0.86, 21.63], [-4.68, 4.95, 21.62], [0.07, 4.98, 21.63], [-2.79, 7.75, 22.32], [-5.15, 3.6, 22.32], [-0.38, 3.61, 22.32], [-4.78, 6.1, 22.79], [-0.05, 6.12, 22.8], [-2.4, 2.0, 22.81], [-0.17, 0.68, 2.19], [-4.94, 3.39, 2.28], [2.2, 2.07, 2.24], [-2.57, 4.81, 2.2], [-0.18, 3.39, 2.28], [-0.2, 6.21, 2.25], [2.19, 4.81, 2.19], [4.57, 3.38, 2.28], [-2.56, 2.08, 2.25], [-4.93, 4.81, 4.39], [2.23, 6.19, 4.38], [-2.59, 3.42, 4.37], [-0.18, 4.81, 4.39], [-0.13, 2.06, 4.38], [2.17, 3.42, 4.36], [4.58, 4.81, 4.39], [-2.53, 6.19, 4.39], [-0.23, 7.55, 4.36], [1.0, 6.88, 6.5], [3.35, 5.48, 6.51], [-3.71, 4.15, 6.52], [-1.36, 2.74, 6.51], [1.0, 1.35, 6.51], [1.05, 4.13, 6.5], [3.39, 2.75, 6.52], [-1.4, 5.48, 6.52], [5.81, 4.14, 6.51], [-3.68, 2.73, 8.65], [3.42, 4.15, 8.68], [-1.35, 1.31, 8.63], [0.98, 2.74, 8.65], [-6.12, 4.13, 8.63], [-3.78, 5.51, 8.64], [-1.39, 6.87, 8.66], [-1.35, 4.13, 8.67], [1.0, 5.47, 8.61], [2.21, 4.8, 10.89], [4.54, 3.46, 10.79], [-2.54, 1.84, 10.84], [-0.1, 0.64, 10.9], [-4.98, 3.38, 10.64], [2.14, 2.0, 10.76], [-2.62, 4.82, 10.77], [-1.48, 3.11, 12.52], [-0.14, 3.62, 10.78], [-0.05, 6.13, 10.69], [-4.99, 4.48, 12.75], [3.16, 2.93, 12.66], [2.37, 4.4, 13.06], [-6.98, 4.67, 12.93], [-2.5, 4.41, 13.07], [-2.94, 6.87, 13.94], [-5.02, 2.84, 13.8], [-0.84, 2.65, 13.97], [-2.4, 5.43, 14.42], [2.43, 5.51, 14.32], [-0.07, 1.27, 14.36], [3.91, 5.49, 14.95], [-5.71, 5.58, 14.94], [-0.9, 5.53, 14.94], [-3.33, 4.79, 15.56], [1.49, 4.88, 15.49], [-0.87, 0.5, 15.51], [4.79, 4.93, 16.17], [-4.8, 5.01, 16.19], [0.04, 5.01, 16.16], [4.23, 3.56, 16.79], [-5.34, 3.62, 16.76], [-0.46, 3.6, 16.74], [-4.81, 6.06, 17.41], [-0.01, 6.03, 17.4], [-2.26, 1.87, 17.37], [3.32, 3.06, 18.03], [0.92, 7.2, 18.02], [-1.36, 3.06, 17.98], [2.4, 4.23, 18.63], [-7.15, 4.2, 18.64], [-2.33, 4.2, 18.58], [-2.88, 6.65, 19.2], [-5.2, 2.56, 19.18], [-0.41, 2.56, 19.18], [-2.3, 5.27, 19.8], [2.46, 5.32, 19.82], [-7.05, 5.31, 19.82], [-3.15, 1.36, 20.35], [-5.54, 5.46, 20.34], [-0.8, 5.46, 20.34], [-3.17, 4.79, 21.07], [1.58, 4.86, 21.09], [-7.93, 4.87, 21.1], [3.94, 6.12, 12.28]]}, "run_times": ["search for forms and paths on the learned potential PET-MAD (109 atoms): 3,525 s on 16 vCPUs (AMD EPYC).", "r²SCAN relaxations of forms, paths and saddles in the DFT code, 18 runs (97 to 109 atoms): 66 to 1,492 s each on 8 vCPUs (AMD EPYC, Intel Xeon).", "search for forms and paths on the learned potential PET-MAD, 10 runs (97 to 109 atoms): 3 to 1,490 s each on 8 vCPUs (AMD EPYC).", "r²SCAN single point, with a search for lower electronic states, in the DFT code, 14 runs (96 to 109 atoms): 365 to 1,112 s each on 8 vCPUs (AMD EPYC, AMD EPYC 9755, Intel Xeon).", "PBEsol stresses of the perfect crystal, for its lattice, in the DFT code (6 atoms): 76 s on 16 vCPUs (AMD EPYC).", "PBEsol single point, with a search for lower electronic states, in the DFT code, 8 runs (96 to 109 atoms): 242 to 361 s each on 8 vCPUs (AMD EPYC, AMD EPYC 9755, Intel Xeon).", "RPBE stresses of the perfect crystal, for its lattice, in the DFT code (6 atoms): 59 s on 16 vCPUs (AMD EPYC).", "RPBE single point, with a search for lower electronic states, in the DFT code, 8 runs (96 to 109 atoms): 208 to 415 s each on 8 vCPUs (AMD EPYC, AMD EPYC 9755)."]}